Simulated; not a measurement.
{"series": "On bare hexagonal La₂O₃(0001), one La atom takes 3 Cl and then 2 of a neutral base", "what_changes": "the ligand", "about": "These values are gathered from the members' own records, and the series may have further members that aren't given here. A pair of members is compared in the methods that have both. The methods disagree on it if two put it in opposite orders, each by more than any stated margin, and it's otherwise too close to tell if one is within that margin. Signs are counted likewise. A percentage is null where the mean size is within the margin. Agreement between methods doesn't show that they're right.", "quantities": [{"quantity": "the energy to take up the last ligand, in eV", "methods_and_checks": ["A model of a step in thermal atomic layer etching. Materials and reagents are varied systematically, so this pair needn't be a known or workable etch. Each value is the energy of its equation's right side less the left, so a large positive one is a very unfavourable step. What isn't in square brackets is a gas. Each gas is the one written molecule, though some would condense or form dimers, as those of Al and Ga do strongly. Plane-wave PAW DFT, with no zero-point terms. Learned potentials proposed the structures, r²SCAN+rVV10 converged them, and any other method is a single point on those. RPBE has no dispersion term, so can put a state that dispersion binds, as it does a large adsorbed molecule, far too high. This sort of step hasn't been checked against measurements on surfaces. With two or more ligands on the atom, one search alone can miss a far lower form. "], "members": [{"member": "CO", "note": "[La with 3 Cl and 1 CO, 3 H] + CO → [La with 3 Cl and 2 CO, 3 H]. With 3 Cl and 1 CO, 1 of the surface's own O has changed site. That state's energy includes this, on which the methods can differ much. With 3 Cl and 1 CO, a ligand is mainly bonded to a neighbouring La atom. By a learned potential, the surface with 3 Cl and 2 CO on its La atom and 3 H on its O atoms is metastable by about 0.7 eV. Its own record lists a doubt.", "r²SCAN+rVV10": -0.04, "HSE06-D3(BJ)": 0.18, "rev-vdW-DF2": 0.05, "RPBE": 0.48, "ωB97M-V": 0.07}, {"member": "NH₃", "note": "[La with 3 Cl and 1 NH₃, 3 H] + NH₃ → [La with 3 Cl and 2 NH₃, 3 H]. With 3 Cl and 2 NH₃, a ligand is mainly bonded to a neighbouring La atom. By a learned potential, the surface with 3 Cl and 2 NH₃ on its La atom and 3 H on its O atoms is metastable by about 0.8 eV.", "r²SCAN+rVV10": -0.54, "HSE06-D3(BJ)": -0.43, "rev-vdW-DF2": -0.38, "ωB97M-V": -0.54}, {"member": "PMe₃", "note": "[La with 3 Cl and 1 PMe₃, 3 H] + PMe₃ → [La with 3 Cl and 2 PMe₃, 3 H]. PMe₃ is trimethylphosphine. By a learned potential, the surface with 3 Cl and 2 PMe₃ on its La atom and 3 H on its O atoms is metastable by about 1.2 eV.", "r²SCAN+rVV10": -0.41, "HSE06-D3(BJ)": -0.55, "rev-vdW-DF2": -0.33, "RPBE": 0.49, "ωB97M-V": -0.46}, {"member": "py", "note": "[La with 3 Cl and 1 py, 3 H] + pyridine → [La with 3 Cl and 2 py, 3 H]. With 3 Cl and 1 py, a ligand is mainly bonded to a neighbouring La atom. py is pyridine. By a learned potential, the surface with 3 Cl and 1 py on its La atom and 3 H on its O atoms is metastable by about 0.5 eV.", "HSE06-D3(BJ)": -0.76, "rev-vdW-DF2": -0.56, "RPBE": 0.51, "ωB97M-V": -0.8}]}, {"quantity": "the energy for the atom to leave with its ligands, in eV", "methods_and_checks": ["A model of a step in thermal atomic layer etching. Materials and reagents are varied systematically, so this pair needn't be a known or workable etch. Each value is the energy of its equation's right side less the left, so a large positive one is a very unfavourable step. What isn't in square brackets is a gas. Each gas is the one written molecule, though some would condense or form dimers, as those of Al and Ga do strongly. Plane-wave PAW DFT, with no zero-point terms. Learned potentials proposed the structures, r²SCAN+rVV10 converged them, and any other method is a single point on those. RPBE has no dispersion term, so can put a state that dispersion binds, as it does a large adsorbed molecule, far too high. This sort of step hasn't been checked against measurements on surfaces. With two or more ligands on the atom, one search alone can miss a far lower form. "], "members": [{"member": "CO", "note": "[La with 3 Cl and 2 CO, 3 H] → [vacancy, 3 H] + LaCl₃(CO)₂. By a learned potential, the surface with 3 Cl and 2 CO on its La atom and 3 H on its O atoms is metastable by about 0.7 eV. Its own record lists a doubt.", "r²SCAN+rVV10": 4.64, "HSE06-D3(BJ)": 4.93, "rev-vdW-DF2": 3.9, "RPBE": 1.23, "ωB97M-V": 4.71}, {"member": "NH₃", "note": "[La with 3 Cl and 2 NH₃, 3 H] → [vacancy, 3 H] + LaCl₃(NH₃)₂. With 3 Cl and 2 NH₃, a ligand is mainly bonded to a neighbouring La atom. By a learned potential, the surface with 3 Cl and 2 NH₃ on its La atom and 3 H on its O atoms is metastable by about 0.8 eV.", "r²SCAN+rVV10": 4.28, "HSE06-D3(BJ)": 4.53, "rev-vdW-DF2": 3.54, "ωB97M-V": 4.31}, {"member": "PMe₃", "note": "[La with 3 Cl and 2 PMe₃, 3 H] → [vacancy, 3 H] + LaCl₃(PMe₃)₂. By a learned potential, the surface with 3 Cl and 2 PMe₃ on its La atom and 3 H on its O atoms is metastable by about 1.2 eV.", "r²SCAN+rVV10": 4.22, "HSE06-D3(BJ)": 4.78, "rev-vdW-DF2": 3.58, "RPBE": 0.5, "ωB97M-V": 4.41}, {"member": "py", "note": "[La with 3 Cl and 2 py, 3 H] → [vacancy, 3 H] + LaCl₃(py)₂. By a learned potential, the surface with 3 Cl and 2 py on its La atom and 3 H on its O atoms is metastable by about 0.4 eV.", "r²SCAN+rVV10": 4.36, "HSE06-D3(BJ)": 4.78, "rev-vdW-DF2": 3.59, "RPBE": 0.35, "ωB97M-V": 4.46}]}, {"quantity": "the energy of the whole removal from this site, in eV", "methods_and_checks": ["A model of a step in thermal atomic layer etching. Materials and reagents are varied systematically, so this pair needn't be a known or workable etch. Each value is the energy of its equation's right side less the left, so a large positive one is a very unfavourable step. What isn't in square brackets is a gas. Each gas is the one written molecule, though some would condense or form dimers, as those of Al and Ga do strongly. Plane-wave PAW DFT, with no zero-point terms. Learned potentials proposed the structures, r²SCAN+rVV10 converged them, and any other method is a single point on those. RPBE has no dispersion term, so can put a state that dispersion binds, as it does a large adsorbed molecule, far too high. This sort of step hasn't been checked against measurements on surfaces. With two or more ligands on the atom, one search alone can miss a far lower form. "], "members": [{"member": "CO", "note": "[surface] + 3 HCl + 2 CO → [vacancy, 3 H] + LaCl₃(CO)₂. Its own record lists a doubt.", "r²SCAN+rVV10": -1.95, "HSE06-D3(BJ)": -1.89, "rev-vdW-DF2": -1.76, "RPBE": -2.27, "ωB97M-V": -1.79}, {"member": "NH₃", "note": "[surface] + 3 HCl + 2 NH₃ → [vacancy, 3 H] + LaCl₃(NH₃)₂.", "r²SCAN+rVV10": -3.31, "HSE06-D3(BJ)": -3.27, "rev-vdW-DF2": -3.03, "RPBE": -3.44, "ωB97M-V": -3.27}, {"member": "PMe₃", "note": "[surface] + 3 HCl + 2 PMe₃ → [vacancy, 3 H] + LaCl₃(PMe₃)₂.", "r²SCAN+rVV10": -3.25, "HSE06-D3(BJ)": -3.34, "rev-vdW-DF2": -2.93, "RPBE": -3.09, "ωB97M-V": -3.13}, {"member": "py", "note": "[surface] + 3 HCl + 2 pyridine → [vacancy, 3 H] + LaCl₃(py)₂.", "r²SCAN+rVV10": -3.47, "HSE06-D3(BJ)": -3.48, "rev-vdW-DF2": -3.22, "RPBE": -3.41, "ωB97M-V": -3.47}], "agreement": {"margin": 0.03, "all methods but RPBE": {"on_each_member's_sign": {"agree": 4, "disagree": 0}, "on_each_pair's_order": {"agree": 5, "disagree": 1}}, "all methods": {"on_each_member's_sign": {"agree": 4, "disagree": 0}, "on_each_pair's_order": {"agree": 4, "disagree": 1, "too_close_to_tell": 1}}, "HSE06-D3(BJ) against r²SCAN+rVV10": {"on_each_member's_sign": {"agree": 4, "disagree": 0}, "on_each_pair's_order": {"agree": 5, "disagree": 1}, "mean_difference": 0.0, "mean_absolute_difference_as_percent_of_the_mean_size": 1.7, "mean_absolute_difference_in_changes_between_members_as_percent_of_their_mean_size": 10.8}, "rev-vdW-DF2 against r²SCAN+rVV10": {"on_each_member's_sign": {"agree": 4, "disagree": 0}, "on_each_pair's_order": {"agree": 6, "disagree": 0}, "mean_difference": 0.26, "mean_absolute_difference_as_percent_of_the_mean_size": 8.7, "mean_absolute_difference_in_changes_between_members_as_percent_of_their_mean_size": 9.1}, "ωB97M-V against r²SCAN+rVV10": {"on_each_member's_sign": {"agree": 4, "disagree": 0}, "on_each_pair's_order": {"agree": 6, "disagree": 0}, "mean_difference": 0.08, "mean_absolute_difference_as_percent_of_the_mean_size": 2.7, "mean_absolute_difference_in_changes_between_members_as_percent_of_their_mean_size": 12.1}, "RPBE against r²SCAN+rVV10": {"on_each_member's_sign": {"agree": 4, "disagree": 0}, "on_each_pair's_order": {"agree": 5, "disagree": 0, "too_close_to_tell": 1}, "mean_difference": -0.0575, "mean_absolute_difference_as_percent_of_the_mean_size": 5.6, "mean_absolute_difference_in_changes_between_members_as_percent_of_their_mean_size": 35.3}}}, {"quantity": "the energy of the whole removal from the bulk crystal, in eV", "methods_and_checks": ["A model of a step in thermal atomic layer etching. Materials and reagents are varied systematically, so this pair needn't be a known or workable etch. Each value is the energy of its equation's right side less the left, so a large positive one is a very unfavourable step. What isn't in square brackets is a gas. Each gas is the one written molecule, though some would condense or form dimers, as those of Al and Ga do strongly. Plane-wave PAW DFT, with no zero-point terms. Learned potentials proposed the structures, r²SCAN+rVV10 converged them, and any other method is a single point on those. RPBE has no dispersion term, so can put a state that dispersion binds, as it does a large adsorbed molecule, far too high. This sort of step hasn't been checked against measurements on surfaces. With two or more ligands on the atom, one search alone can miss a far lower form. "], "members": [{"member": "CO", "note": "[La's share of the crystal] + 3 HCl + 2 CO → LaCl₃(CO)₂ + 1.5 H₂O. Its own record lists a doubt.", "r²SCAN+rVV10": -0.42, "HSE06-D3(BJ)": -0.31, "rev-vdW-DF2": -0.37, "RPBE": -1.17, "ωB97M-V": -0.23}, {"member": "NH₃", "note": "[La's share of the crystal] + 3 HCl + 2 NH₃ → LaCl₃(NH₃)₂ + 1.5 H₂O.", "r²SCAN+rVV10": -1.78, "HSE06-D3(BJ)": -1.7, "rev-vdW-DF2": -1.64, "RPBE": -2.34, "ωB97M-V": -1.7}, {"member": "PMe₃", "note": "[La's share of the crystal] + 3 HCl + 2 PMe₃ → LaCl₃(PMe₃)₂ + 1.5 H₂O.", "r²SCAN+rVV10": -1.72, "HSE06-D3(BJ)": -1.77, "rev-vdW-DF2": -1.54, "RPBE": -1.99, "ωB97M-V": -1.57}, {"member": "py", "note": "[La's share of the crystal] + 3 HCl + 2 pyridine → LaCl₃(py)₂ + 1.5 H₂O.", "r²SCAN+rVV10": -1.95, "HSE06-D3(BJ)": -1.91, "rev-vdW-DF2": -1.83, "RPBE": -2.31, "ωB97M-V": -1.9}], "agreement": {"margin": 0.03, "all methods but RPBE": {"on_each_member's_sign": {"agree": 4, "disagree": 0}, "on_each_pair's_order": {"agree": 5, "disagree": 1}}, "all methods": {"on_each_member's_sign": {"agree": 4, "disagree": 0}, "on_each_pair's_order": {"agree": 4, "disagree": 1, "too_close_to_tell": 1}}, "HSE06-D3(BJ) against r²SCAN+rVV10": {"on_each_member's_sign": {"agree": 4, "disagree": 0}, "on_each_pair's_order": {"agree": 5, "disagree": 1}, "mean_difference": 0.045, "mean_absolute_difference_as_percent_of_the_mean_size": 4.8, "mean_absolute_difference_in_changes_between_members_as_percent_of_their_mean_size": 11.2}, "rev-vdW-DF2 against r²SCAN+rVV10": {"on_each_member's_sign": {"agree": 4, "disagree": 0}, "on_each_pair's_order": {"agree": 6, "disagree": 0}, "mean_difference": 0.122, "mean_absolute_difference_as_percent_of_the_mean_size": 8.3, "mean_absolute_difference_in_changes_between_members_as_percent_of_their_mean_size": 8.8}, "ωB97M-V against r²SCAN+rVV10": {"on_each_member's_sign": {"agree": 4, "disagree": 0}, "on_each_pair's_order": {"agree": 6, "disagree": 0}, "mean_difference": 0.117, "mean_absolute_difference_as_percent_of_the_mean_size": 8.0, "mean_absolute_difference_in_changes_between_members_as_percent_of_their_mean_size": 10.5}, "RPBE against r²SCAN+rVV10": {"on_each_member's_sign": {"agree": 4, "disagree": 0}, "on_each_pair's_order": {"agree": 5, "disagree": 0, "too_close_to_tell": 1}, "mean_difference": -0.485, "mean_absolute_difference_as_percent_of_the_mean_size": 33.0, "mean_absolute_difference_in_changes_between_members_as_percent_of_their_mean_size": 35.3}}}]}